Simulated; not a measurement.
{"formula": "SrPd2P", "space_group": "Pnma", "property": "orbital make-up of the electronic states", "method": {"name": "r²SCAN, with Löwdin's projections of the states", "program": "our DFT code", "known_error": "In our tests on 61 crystals, our DFT code and VASP agreed within 0.05 eV on a centre and 1 point on a share nine times in ten, but another choice of orbitals often changes a share by 10 to 60% of itself, and typically moves a centre by 0.1 eV, or by 0.3 for an early metal's d and 0.7 for a metal's p."}, "notes": ["Our DFT code projects the states on free atoms' orbitals, made orthogonal by Löwdin's method, and our own script averages over energy, so counts and shares are approximate.", "A shell's centre is the mean energy of the middle 80% of its filled states, over all its element's atoms, and its marks are the means around their 10% and 90% points. Its count includes its share of the bonds, so a formally empty shell has one too.", "Energies are from the Fermi level, and states are counted down to −12 eV, or −17 for P 3p. A shell may have gaps between its marks, so its centre is a mean and needn't be a level. Weight in a distant band can pull a mark far out, and the centre too.", "Densities of states are of both spins, and are converged to about 5%, except beside narrow peaks and in dips. Those at the Fermi level are averaged over about 0.1 eV, so beside a steep edge they take in its tail.", "The rest of the states lies in shells that aren't named, such as most elements' outer s, or in no orbital, as between the atoms. Most metals' empty p shells aren't projected on, so their neighbours' counts and shares take in part of that weight.", "The empty d shell of Sr is projected on for the shares, and not for the counts.", "The d shell of Sr is wide enough to take in part of the neighbours' states, so its weight at the Fermi level can be too high."], "values": {"filled_shells": {"Pd 4d": {"electrons_per_atom": 9.4, "centre_eV": -3.13, "lower_mark_eV": -4.9, "upper_mark_eV": -1.7}, "P 3p": {"electrons_per_atom": 4.0, "centre_eV": -3.83, "lower_mark_eV": -5.9, "upper_mark_eV": -0.8}}, "states_at_the_fermi_level_per_eV_per_atom": 0.44, "mean_states_per_eV_per_atom_in_ranges_from_the_fermi_level": {"−1.5 to 0 eV": 0.43, "−0.3 to 0 eV": 0.37, "0 to 0.3 eV": 0.48, "0 to 1.5 eV": 0.26}, "shares_at_the_fermi_level_percent": {"Pd 4d": 40, "P 3p": 35, "Sr 4d": 13, "the rest": 11}, "states_at_the_fermi_level_per_eV_per_atom_of_its_element": {"Sr 4d": 0.23, "Pd 4d": 0.36, "P 3p": 0.62}}, "structure": {"cell": {"a": 7.691, "b": 6.851, "c": 5.693}, "sites": [["Sr", "4c", 0.0224, 0.25, 0.1316], ["Pd", "8d", 0.1688, 0.0505, 0.5902], ["P", "4c", 0.3629, 0.25, 0.858]], "relaxed_in": "r²SCAN", "starting_structure": "a guess, made by putting other elements into a known structure and scaling its cell"}, "ground_state": {"method": "r²SCAN", "program": "our DFT code", "energy_above_hull_meV_per_atom": 121, "magnetic_order": "none"}, "notes_on_the_results": {"notes": ["Within 1.5 eV of the Fermi level the density of states, per eV and atom and averaged over about 0.1 eV, is highest (0.62) at the lower end of that range. Within 1.5 eV of the Fermi level it is lowest (0.12) at +0.95 eV."]}, "run_times": {"this_property": ["Our DFT code, r²SCAN single point with density of states, 2 runs (16 atoms, 150 k-points, 1,080-point k-mesh for the density of states): 31 to 40 s each on 16 vCPUs (AMD EPYC).", "Of these, the runs added for the analysis of the shells (methods run: r²SCAN) used 8.3 vCPU-minutes.", "Of these, the runs added for the analysis of the Fermi level (methods run: r²SCAN) used 11 vCPU-minutes.", "A calculation may also rest on runs that weren't added for it."]}}